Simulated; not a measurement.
{"property": "energy of slip along a plane", "host": "GaAs", "host_structure": "zinc-blende", "slip": "slip by 1/2[1 -1 0] on (1 1 1), in the shuffle set", "condition": "−3% of normal strain", "series": ["The slip by 1/2[1 -1 0] on (1 1 1), in the shuffle set in zinc-blende GaAs, by normal strain"], "definition": "It's the generalised stacking-fault energy: the excess over the perfect crystal, for each unit of area, as the crystal above a plane slips on that below. Its highest value is the unstable fault energy, and isn't a dislocation's Peierls barrier. On the straight path the atoms and the cell relax only along the normal. Its second half mirrors its first. On the free path they also relax sideways, at right angles to the vector. No atom relaxes along the vector, and the plane keeps its smallest cell, so a lower route may exist. The strain lies along the normal, with the plane's lattice held. Every functional's energy is at r²SCAN's constant normal stress, and counts the work done against that, which is most of the strain's effect, so their agreement on it says little.", "method": "r²SCAN, with plane waves and PAW, in a leaning periodic cell of 14 atoms with no vacuum, and one slip plane in its 22 Å. The learned potential PET-MAD mapped 165 shifts, up to 1.4 Å to either side of the straight path, in the unstrained neutral crystal. Its lowest route gave the free path's starts. The plane waves faded out smoothly about a cutoff of 390 eV, with Gaussian smearing of 0.05 eV, and energies are taken to zero width. It was relaxed on 7×7×1 k-points, and its energy is on 12×12×1. The DFT code's search for lower electronic states ran on each final structure, and included magnetic ones. HSE06, PBEsol and LDA repeated the highest points as single points on r²SCAN's structures, at 300, 300 and 300 eV. The structures were scaled by 0.999 for PBEsol and 0.989 for LDA, which brings the pure host to that functional's own volume. HSE06 took the coarser mesh, and its energies add r²SCAN's change from that to the finer one. There is no spin–orbit coupling, and no vibration or temperature. Neighbours are listed out to 2.99 Å, or to 1.22 times the nearest one's distance if that is more.", "known_errors": "The energy of slip hasn't been checked against measurements. Cells half as long again moved six curves' tops by 0.3% on average. A search on a wider grid, with about four times the points, found no lower unbroken path for any of 20 curves drawn at random. The effect of strain or of carriers hasn't been checked against measurements.", "geometry_r2SCAN": {"vector_in_the_printed_cells_ang": [2.004, -3.471, 0.0], "its_length_ang": 4.008, "gap_between_the_atomic_planes_ang": 2.41}, "straight_path": {"highest_energy_mJ_per_m2": {"r2SCAN": 1376, "HSE06": 1361, "PBEsol": 1156, "LDA": 1208}, "agreement": "The methods agree on the sign. They span 220, or 17% of their mean size.", "its_share_of_the_vector": 0.5, "steepest_slope_r2SCAN_GPa": 11.65, "curve_r2SCAN": {"share_of_the_vector": [0.071, 0.143, 0.214, 0.286, 0.357, 0.429, 0.5], "energy_mJ_per_m2": [38.7, 156, 354, 629, 956, 1252, 1376], "restoring_stress_GPa": [2.71, 5.5, 8.31, 10.77, 11.58, 8.14, 0.0], "expansion_along_the_normal_ang": [0.0, 0.0, -0.01, -0.01, 0.01, 0.03, 0.04], "gap_on_the_mesh_eV": [1.27, 1.24, 1.19, 1.06, 0.73, 0.47, 0.43], "shortest_distance_across_the_plane_ang": ["Ga–As 2.42", "Ga–As 2.44", "Ga–As 2.48", "Ga–As 2.54", "Ga–As 2.65", "Ga–As 2.80", "Ga–As 2.99"]}, "at_the_highest_point_r2SCAN": {"on_the_coarser_mesh_mJ_per_m2": 1407, "nearest_inequivalent_atoms": [{"element": "Ga", "height_ang": -4.39, "neighbours_ang": "1 As at 2.424, 3 As at 2.437", "bader_charge_e": 0.74}, {"element": "As", "height_ang": -1.97, "neighbours_ang": "1 Ga at 2.424, 3 Ga at 2.468", "bader_charge_e": -0.69}, {"element": "Ga", "height_ang": -1.11, "neighbours_ang": "3 As at 2.468, 2 As at 2.990", "bader_charge_e": 0.77}, {"element": "As", "height_ang": 1.11, "neighbours_ang": "3 Ga at 2.476, 2 Ga at 2.990", "bader_charge_e": -0.82}, {"element": "Ga", "height_ang": 1.99, "neighbours_ang": "1 As at 2.414, 3 As at 2.476", "bader_charge_e": 0.74}, {"element": "As", "height_ang": 4.4, "neighbours_ang": "1 Ga at 2.414, 3 Ga at 2.435", "bader_charge_e": -0.76}], "cell_ang": [[4.008, 0.0, 0.0], [2.004, 3.471, 0.0], [-1.002, -0.578, 22.261]], "atoms_ang": ["As 2.004 1.157 1.184", "Ga 4.008 2.314 1.945", "As 4.008 2.314 4.360", "Ga 0.000 0.000 5.124", "As 0.000 0.000 7.548", "Ga 2.004 1.157 8.405", "As 5.010 2.892 10.624", "Ga 1.002 0.578 11.505", "As 1.002 0.578 13.919", "Ga 3.006 1.735 14.676", "As 3.006 1.735 17.093", "Ga 5.010 2.892 17.855", "As 5.010 2.892 20.269", "Ga 1.002 0.578 21.031"]}}, "free_path": {"highest_energy_mJ_per_m2": {"r2SCAN": 1231, "HSE06": 1219, "PBEsol": 1010, "LDA": 1057}, "agreement": "The methods agree on the sign. They span 221, or 20% of their mean size.", "its_share_of_the_vector": 0.5, "curve_r2SCAN": {"share_of_the_vector": [0.071, 0.143, 0.214, 0.286, 0.357, 0.429, 0.5, 0.571, 0.643, 0.714, 0.786, 0.857, 0.929], "energy_mJ_per_m2": [38.6, 154, 345, 601, 890, 1135, 1231, 1135, 890, 601, 345, 154, 38.6], "restoring_stress_GPa": [2.7, 5.37, 7.9, 9.81, 9.94, 6.46, 0.0, -6.46, -9.94, -9.81, -7.9, -5.37, -2.7], "expansion_along_the_normal_ang": [0.0, 0.0, -0.02, -0.04, -0.05, -0.06, -0.06, -0.06, -0.05, -0.04, -0.02, 0.0, 0.0], "move_to_the_side_ang": [0.0, -0.06, -0.13, -0.24, -0.38, -0.52, -0.59, -0.52, -0.38, -0.24, -0.13, -0.06, 0.0], "gap_on_the_mesh_eV": [1.27, 1.24, 1.2, 1.02, 0.64, 0.4, 0.4, 0.4, 0.64, 1.02, 1.2, 1.24, 1.27], "shortest_distance_across_the_plane_ang": ["Ga–As 2.42", "Ga–As 2.44", "Ga–As 2.47", "Ga–As 2.53", "Ga–As 2.63", "Ga–As 2.77", "Ga–As 2.95", "Ga–As 2.77", "Ga–As 2.63", "Ga–As 2.53", "Ga–As 2.47", "Ga–As 2.44", "Ga–As 2.42"]}, "at_the_highest_point_r2SCAN": {"on_the_coarser_mesh_mJ_per_m2": 1263, "nearest_inequivalent_atoms": [{"element": "Ga", "height_ang": -4.32, "neighbours_ang": "1 As at 2.421, 2 As at 2.435, 1 As at 2.444", "bader_charge_e": 0.75}, {"element": "As", "height_ang": -1.91, "neighbours_ang": "1 Ga at 2.415, 1 Ga at 2.421, 2 Ga at 2.490", "bader_charge_e": -0.69}, {"element": "Ga", "height_ang": -1.07, "neighbours_ang": "1 As at 2.415, 2 As at 2.490, 2 As at 2.949", "bader_charge_e": 0.78}, {"element": "As", "height_ang": 1.07, "neighbours_ang": "1 Ga at 2.440, 2 Ga at 2.505, 2 Ga at 2.949", "bader_charge_e": -0.83}, {"element": "Ga", "height_ang": 1.96, "neighbours_ang": "1 As at 2.410, 1 As at 2.440, 2 As at 2.505", "bader_charge_e": 0.75}, {"element": "As", "height_ang": 4.37, "neighbours_ang": "1 Ga at 2.410, 3 Ga at 2.435", "bader_charge_e": -0.76}], "cell_ang": [[4.008, 0.0, 0.0], [2.004, 3.471, 0.0], [-1.509, -0.871, 22.163]], "atoms_ang": ["As 2.181 1.259 1.239", "Ga 4.185 2.416 2.000", "As 4.216 2.434 4.413", "Ga 0.213 0.123 5.182", "As 0.010 0.006 7.592", "Ga 1.968 1.136 8.440", "As 4.644 2.681 10.570", "Ga 0.596 0.344 11.470", "As 0.678 0.392 13.877", "Ga 2.682 1.548 14.635", "As 2.679 1.547 17.051", "Ga 4.683 2.704 17.813", "As 4.684 2.704 20.226", "Ga 0.676 0.390 20.988"]}}, "perfect_crystal_r2SCAN": {"space_group": "F-43m (216)", "unstrained_cell_to_which_the_indices_refer": {"a_ang": 5.668, "b_ang": 5.668, "c_ang": 5.668, "alpha": 90.0, "beta": 90.0, "gamma": 90.0}, "bulk_modulus_at_fixed_shape_and_sites_GPa": 72, "unstrained_gap_eV": 0.96, "stress_xx_yy_zz_GPa_tension_positive": [-1.1, -1.1, -4.9], "atoms": [{"element": "As", "neighbours_ang": "1 Ga at 2.410, 3 Ga at 2.437", "bader_charge_e": -0.78}, {"element": "Ga", "neighbours_ang": "1 As at 2.410, 3 As at 2.437", "bader_charge_e": 0.78}]}, "run_times": ["r²SCAN relaxation of the perfect crystal, in the DFT code (2 atoms): 9 s on 8 vCPUs (AMD EPYC).", "a search of paths of slip on the learned potential PET-MAD (8 atoms): 28 s on 16 vCPUs (AMD EPYC).", "r²SCAN single points of the perfect crystal, in the DFT code (14 atoms): 39 s on 8 vCPUs (AMD EPYC).", "r²SCAN relaxations and single points along a slip, in the DFT code, 3 runs (14 atoms): 40 to 554 s each on 16 vCPUs (AMD EPYC).", "HSE06 single points on r²SCAN's structures, in the DFT code (14 atoms): 116 s on 16 vCPUs (AMD EPYC).", "PBEsol search for the perfect crystal's volume, in the DFT code (2 atoms): 3 s on 8 vCPUs (AMD EPYC).", "PBEsol single points on r²SCAN's structures, in the DFT code (14 atoms): 39 s on 16 vCPUs (AMD EPYC).", "LDA search for the perfect crystal's volume, in the DFT code (2 atoms): 4 s on 8 vCPUs (AMD EPYC).", "LDA single points on r²SCAN's structures, in the DFT code (14 atoms): 34 s on 16 vCPUs (AMD EPYC)."]}